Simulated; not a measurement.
{"property": "segregation of a dopant, solute or vacancy to a planar fault", "host": "ZnS", "host_structure": "zinc-blende", "fault": "intrinsic stacking fault on (1 1 1)", "guest": "interstitial Li, at a charge of +1", "series": ["Interstitials at the intrinsic stacking fault on (1 1 1) in zinc-blende ZnS"], "definition": "A segregation energy is that of the cell with the guest at a site, less that with it at the reference, 10.5 Å from the fault's middle. A negative one means that the fault binds the guest. The cell has a uniform background of opposite charge, and no free carriers. The record is for this charge alone, which needn't be the stable one. The fault is polar: in r²SCAN an electron's potential energy steps by +0.022 eV across it, as the height rises towards the cation face. So a positive guest lies 0.022 eV higher anywhere below the fault, until free carriers screen the step. Its energies are shifted to count from the crystal on the other side, with the repeated cell's own field taken out. Every method takes r²SCAN's step, so they agree more than they otherwise would.", "method": "r²SCAN, with plane waves and PAW, in a fixed periodic cell of 192 sites, in which the faults lie 25 Å apart and the guest 13.2 Å from its images. The learned potential PET-MAD, which knows no charge, relaxed 31 starts, in the empty spheres and bonds near the fault and far from it. r²SCAN relaxed every atom from 18 starts, among them the potential's lowest forms, shaken and without symmetry. The plane waves faded out smoothly about a cutoff of 360 eV, with Gaussian smearing of 0.01 eV, and energies are taken to zero width. The k-mesh was 2×2×1, shifted off Γ. The DFT code's search for lower electronic states ran on each final structure, and included magnetic ones. HSE06 and PBEsol repeated the main sites as single points on r²SCAN's structures, at 300 and 300 eV. The structures were scaled by 0.994 for PBEsol, which brings the pure host to that functional's own volume. There is no spin–orbit coupling, and no vibration or temperature. Neighbours are listed out to 2.85 Å, or to 1.22 times the nearest one's distance if that is more.", "known_errors": "No segregation energy has been checked against a measurement. Wider or longer cells moved ten guests' energies by 0.003 eV (3%) on average, and at most by 0.019. A search with about three times the starts, and harder shakes, changed one of 32 cases drawn at random by over 0.01 eV: an interstitial H, by 0.08. None of those guests had a lone pair.", "segregation_energy_on_the_lowest_site_found_in_the_fault's_own_layers_eV": {"r2SCAN": 0.046, "HSE06": 0.062, "PBEsol": 0.0}, "agreement": "A method is within 0.01 of zero, so the sign is unsure. They span 0.062, or 172% of their mean size.", "lowest_site_near_the_fault": {"height_ang": -4.29, "segregation_energy_eV": {"r2SCAN": 0.014, "HSE06": 0.017, "PBEsol": 0.014}}, "sites": [{"height_ang": -1.51, "segregation_energy_eV": {"r2SCAN": 0.057}, "r2SCAN": {"neighbours_ang": "3 S at 2.448, 3 Zn at 2.671, 3 S at 2.936", "bader_charge_e": 0.89, "gap_on_a_mesh_that_misses_the_band_edges_eV": 3.21}}, {"height_ang": 1.6, "segregation_energy_eV": {"r2SCAN": 0.046, "HSE06": 0.062, "PBEsol": 0.0}, "r2SCAN": {"neighbours_ang": "3 S at 2.452, 3 Zn at 2.668, 3 S at 2.927, 3 Zn at 2.989", "bader_charge_e": 0.89, "gap_on_a_mesh_that_misses_the_band_edges_eV": 3.23}}, {"height_ang": 1.66, "segregation_energy_eV": {"r2SCAN": 0.582}, "r2SCAN": {"neighbours_ang": "1 S at 2.172, 1 Zn at 2.263, 3 S at 2.389, 3 Zn at 2.660", "bader_charge_e": 0.86, "gap_on_a_mesh_that_misses_the_band_edges_eV": 3.21}}, {"height_ang": -4.29, "segregation_energy_eV": {"r2SCAN": 0.014, "HSE06": 0.017, "PBEsol": 0.014}, "r2SCAN": {"neighbours_ang": "4 S at 2.333, 3 Zn at 2.801, 3 Zn at 2.806", "bader_charge_e": 0.87, "gap_on_a_mesh_that_misses_the_band_edges_eV": 3.18}}, {"height_ang": 4.29, "segregation_energy_eV": {"r2SCAN": 0.281}, "r2SCAN": {"neighbours_ang": "4 Zn at 2.532, 6 S at 2.650", "bader_charge_e": 0.88, "gap_on_a_mesh_that_misses_the_band_edges_eV": 3.2}}, {"height_ang": 10.51, "segregation_energy_eV": {"r2SCAN": 0.29}, "r2SCAN": {"neighbours_ang": "4 Zn at 2.531, 6 S at 2.651", "bader_charge_e": 0.88, "gap_on_a_mesh_that_misses_the_band_edges_eV": 3.14}}, {"height_ang": -10.52, "role": "the reference", "stands_at_eV": 0.022, "r2SCAN": {"neighbours_ang": "4 S at 2.333, 3 Zn at 2.800, 3 Zn at 2.804", "bader_charge_e": 0.87, "gap_on_a_mesh_that_misses_the_band_edges_eV": 3.14}}, {"height_ang": 11.29, "segregation_energy_eV": {"r2SCAN": 0.0}, "r2SCAN": {"neighbours_ang": "4 S at 2.333, 3 Zn at 2.800, 3 Zn at 2.804", "bader_charge_e": 0.87, "gap_on_a_mesh_that_misses_the_band_edges_eV": 3.15}}, {"height_ang": -11.29, "segregation_energy_eV": {"r2SCAN": 0.312}, "r2SCAN": {"neighbours_ang": "4 Zn at 2.531, 6 S at 2.651", "bader_charge_e": 0.88, "gap_on_a_mesh_that_misses_the_band_edges_eV": 3.13}}], "clean_fault_r2SCAN": {"energy_mJ_per_m2": 12.4, "expansion_along_the_normal_ang": 0.019, "volume_for_each_site_ang3": 19.59}, "perfect_crystal_r2SCAN": {"space_group": "F-43m (216)", "unstrained_cell_to_which_the_indices_refer": {"a_ang": 5.39, "b_ang": 5.39, "c_ang": 5.39, "alpha": 90.0, "beta": 90.0, "gamma": 90.0}, "bulk_modulus_at_fixed_shape_and_sites_GPa": 79, "unstrained_gap_eV": 2.71}, "structures_r2SCAN": {"about": "The atoms are those nearest the guest, in Å from it, with z along the fault's normal.", "cell_ang": [[11.435, -6.602, 0.0], [0.0, 13.203, 0.0], [0.0, 0.0, 24.915]], "at_a_height_of_1.6_ang": ["Li 0.000 0.000 0.000", "S -1.894 -1.094 1.109", "S 0.000 2.187 1.109", "S 1.894 -1.094 1.109", "Zn -2.027 -1.170 -1.281", "Zn 0.000 2.341 -1.281", "Zn 2.027 -1.170 -1.281", "S -1.880 1.085 -1.964", "S 0.000 -2.171 -1.964", "S 1.880 1.086 -1.964", "Zn -1.957 1.130 1.956", "Zn 0.000 -2.260 1.956", "Zn 1.957 1.130 1.956"], "at_the_reference": ["Li 0.000 0.000 0.000", "S -1.905 -1.100 0.779", "S 0.000 0.000 -2.333", "S 0.000 2.199 0.779", "S 1.905 -1.100 0.779", "Zn 0.000 2.284 -1.618", "Zn -1.978 -1.143 -1.618", "Zn 1.978 -1.143 -1.619", "Zn 1.979 1.142 1.624", "Zn 0.000 -2.286 1.624", "Zn -1.980 1.142 1.624"]}, "run_times": ["r²SCAN relaxation of the perfect crystal, in the DFT code (2 atoms): 7 s on 8 vCPUs (AMD EPYC).", "r²SCAN relaxation of a fault, with single points of it and of the perfect crystal, in the DFT code, 2 runs (16 to 28 atoms): 29 to 82 s each on 16 vCPUs (AMD EPYC).", "a search of a guest's sites and forms on the learned potential PET-MAD (192 atoms): 132 s on 16 vCPUs (Intel Xeon).", "r²SCAN runs of the wide cell without a guest, in the DFT code, 2 runs (192 atoms): 28 to 81 s each on 16 vCPUs (AMD EPYC, Intel Xeon 6975P-C).", "r²SCAN relaxation and single point of a guest at one site, in the DFT code, 18 runs (193 atoms): 378 to 530 s each on 16 vCPUs (AMD EPYC 9755, Intel Xeon 6975P-C, Intel Xeon Platinum 8488C).", "HSE06 single points on r²SCAN's structures, in the DFT code (193 atoms): 47 s on one H100.", "PBEsol search for the perfect crystal's volume, in the DFT code (2 atoms): 4 s on 8 vCPUs (AMD EPYC).", "PBEsol single points on r²SCAN's structures, in the DFT code, 3 runs (193 atoms): 156 to 180 s each on 16 vCPUs (AMD EPYC 9755, Intel Xeon 6975P-C)."]}